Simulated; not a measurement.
{"series": "Reactions of Ru(CH3)Cp(CO)2 in the gas: insertion at Ru–CH3", "what_changes": "the other molecule", "about": "These values are gathered from the members' own records, and the series may have further members that aren't given here. A pair of members is compared in the methods that have both. The methods disagree on it if two put it in opposite orders, each by more than any stated margin, and it's otherwise too close to tell if one is within that margin. Signs are counted likewise. A percentage is null where the mean size is within the margin. Agreement between methods doesn't show that they're right.", "quantities": [{"quantity": "the reaction's enthalpy at 298 K, in kJ/mol", "methods_and_checks": ["Single points in def2-TZVPD in PySCF, on ωB97X-D3(BJ) structures (or in a few cases ωB97X-V's) that the learned potential OrbMol-v2 proposed, with harmonic thermal terms. Each is one reaction of free molecules in the gas, which was listed by rule, and the pair may react faster in another way. Against measurements on small molecules, ωB97M-V missed three of our five marks. Its reaction enthalpies are off by 7 kJ/mol on average (8%) in 27 cases with no transition metal, which passed, and by 20 (24%) in 14 with one, which missed. Its 16 rates of abstraction are off threefold on average, which passed. Its 12 other rates are off twentyfold, and their changes between like cases by 106%, which missed. The worst are its only two of transition metals: Ti(NMe2)4 with NH3 is ten million times too slow, for no known reason, and Fe(CO)4 with H2, which changes spin, 20,000 times too fast. Its 20 activation energies are off by 7 kJ/mol (42%), which missed. In that order CCSD(T), which lacks that Ti case, is off by 6%, 16%, elevenfold, eightfold and 21%. Four more cases have no calculated rate. Nearly all the rates are of silanes and germanes, and none is of Mo, W, Ru, Rh or Ir, nor of an exchange between centres, a silylation, an addition to an oxo or a transfer of O."], "members": [{"member": "Ru(CH3)Cp(CO)2 + SiCl2 → Ru(SiCl2CH3)Cp(CO)2 (Cp is cyclopentadienyl, C5H5)", "ωB97M-V": -303.4, "PW6B95-D3(BJ)": -303.6, "PBE0-D3(BJ)": -320.3, "r²SCAN-D4": -315.8}, {"member": "Ru(CH3)Cp(CO)2 + SiF2 → Ru(SiF2CH3)Cp(CO)2 (Cp is cyclopentadienyl, C5H5)", "note": "Its own record has doubts.", "ωB97M-V": -285.3, "PW6B95-D3(BJ)": -290.8, "PBE0-D3(BJ)": -306.5, "r²SCAN-D4": -310.4}, {"member": "Ru(CH3)Cp(CO)2 + SiH2 → Ru(SiH2CH3)Cp(CO)2 (Cp is cyclopentadienyl, C5H5)", "ωB97M-V": -349.0, "PW6B95-D3(BJ)": -356.9, "PBE0-D3(BJ)": -370.5, "r²SCAN-D4": -371.6}], "agreement": {"margin": 4.0, "all methods": {"on_each_member's_sign": {"agree": 3, "disagree": 0}, "on_each_pair's_order": {"agree": 3, "disagree": 0}}, "PW6B95-D3(BJ) against ωB97M-V": {"on_each_member's_sign": {"agree": 3, "disagree": 0}, "on_each_pair's_order": {"agree": 3, "disagree": 0}, "mean_difference": -4.53, "mean_absolute_difference_as_percent_of_the_mean_size": 1.5, "mean_absolute_difference_in_changes_between_members_as_percent_of_their_mean_size": 12.1}, "PBE0-D3(BJ) against ωB97M-V": {"on_each_member's_sign": {"agree": 3, "disagree": 0}, "on_each_pair's_order": {"agree": 3, "disagree": 0}, "mean_difference": -19.9, "mean_absolute_difference_as_percent_of_the_mean_size": 6.4, "mean_absolute_difference_in_changes_between_members_as_percent_of_their_mean_size": 7.2}, "r²SCAN-D4 against ωB97M-V": {"on_each_member's_sign": {"agree": 3, "disagree": 0}, "on_each_pair's_order": {"agree": 3, "disagree": 0}, "mean_difference": -20.0, "mean_absolute_difference_as_percent_of_the_mean_size": 6.4, "mean_absolute_difference_in_changes_between_members_as_percent_of_their_mean_size": 19.9}}}]}